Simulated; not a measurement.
{"series": "Core-level shifts of Al in bixbyite Sc₂O₃", "what_changes": "its site, its partner and the charge", "about": "These values are gathered from the members' own records, and the series may have further members that aren't given here. A pair of members is compared in the methods that have both. The methods disagree on it if two put it in opposite orders, each by more than any stated margin, and it's otherwise too close to tell if one is within that margin. Signs are counted likewise. A percentage is null where the mean size is within the margin. Agreement between methods doesn't show that they're right.", "quantities": [{"quantity": "its Al 2p shift, against the line of Al_Sc(0) in the same crystal, in eV", "methods_and_checks": ["Each is a ΔSCF shift in VASP, with a whole core hole, on r²SCAN's structure in a cell of 160 sites, and is positive for a higher binding energy. A small v is a vacancy. This method missed its lab check: r²SCAN's shifts of hosts' atoms were a mean 56% off those measured for the same bonds at surfaces, at interfaces and in films, mostly too large at charged defects and too small at neutral ones, and its shifts of guests were 89% off. That of Si–H in silicon had the wrong sign, and no metal's line was checked. In our tests on a few gas molecules, the frozen core of this PAW file for Al put two Al 2p shifts a mean 0.15 eV (12%) off all-electron ΔSCF's in PySCF."], "members": [{"member": "Al_Sc–F_O(+1)", "note": "The Al has 5 O at 1.85 to 1.94 Å and 1 F at 2.29 Å. The site of Sc that holds Al is of kind 1 of 2, which has 6 O at 2.12 Å in the perfect crystal.", "r²SCAN": 0.4, "HSE06": 0.44, "PBEsol": 0.39}, {"member": "Al_Sc–F_O(-1)", "note": "The Al has 5 O at 1.87 to 1.97 Å and 1 F at 1.94 Å. The site of Sc that holds Al is of kind 1 of 2, which has 6 O at 2.12 Å in the perfect crystal.", "r²SCAN": -0.08, "HSE06": -0.06, "PBEsol": -0.12}, {"member": "Al_Sc–H_i(+1)", "note": "The Al has 6 O at 1.88 to 2.06 Å. The site of Sc that holds Al is of kind 1 of 2, which has 6 O at 2.12 Å in the perfect crystal.", "r²SCAN": 0.32, "HSE06": 0.34, "PBEsol": 0.3}, {"member": "Al_Sc–Zr_Sc(+1)", "note": "The Al has 6 O at 1.94 to 2.01 Å. The site of Sc that holds Al is of kind 1 of 2, which has 6 O at 2.12 Å in the perfect crystal. The site of Sc that holds Zr is of kind 2 of 2, which has 6 O at 2.08 to 2.16 Å in the perfect crystal.", "r²SCAN": 0.24, "HSE06": 0.25, "PBEsol": 0.23}, {"member": "Al_Sc–Zr_Sc(-1)", "note": "The Al has 6 O at 1.89 to 1.99 Å. The site of Sc that holds Al is of kind 1 of 2, which has 6 O at 2.12 Å in the perfect crystal. The site of Sc that holds Zr is of kind 2 of 2, which has 6 O at 2.08 to 2.16 Å in the perfect crystal.", "r²SCAN": -0.36, "HSE06": -0.37, "PBEsol": -0.36}, {"member": "Al_Sc–v_O(+2)", "note": "The Al has 5 O at 1.82 to 1.95 Å. The site of Sc that holds Al is of kind 2 of 2, which has 6 O at 2.08 to 2.16 Å in the perfect crystal.", "r²SCAN": 0.42, "HSE06": 0.48, "PBEsol": 0.44}, {"member": "Al_Sc–v_O(0)", "note": "The Al has 5 O at 1.90 to 1.97 Å. The site of Sc that holds Al is of kind 1 of 2, which has 6 O at 2.12 Å in the perfect crystal.", "r²SCAN": -0.49, "HSE06": -0.45, "PBEsol": -0.42}], "agreement": {"margin": 0.1, "all methods": {"on_each_member's_sign": {"agree": 6, "disagree": 0, "too_close_to_tell": 1}, "on_each_pair's_order": {"agree": 16, "disagree": 0, "too_close_to_tell": 5}}, "HSE06 against r²SCAN": {"on_each_member's_sign": {"agree": 6, "disagree": 0, "too_close_to_tell": 1}, "on_each_pair's_order": {"agree": 16, "disagree": 0, "too_close_to_tell": 5}, "mean_difference": 0.0257, "mean_absolute_difference_as_percent_of_the_mean_size": 8.7, "mean_absolute_difference_in_changes_between_members_as_percent_of_their_mean_size": 6.2}, "PBEsol against r²SCAN": {"on_each_member's_sign": {"agree": 6, "disagree": 0, "too_close_to_tell": 1}, "on_each_pair's_order": {"agree": 16, "disagree": 0, "too_close_to_tell": 5}, "mean_difference": 0.00143, "mean_absolute_difference_as_percent_of_the_mean_size": 7.4, "mean_absolute_difference_in_changes_between_members_as_percent_of_their_mean_size": 9.0}}}]}